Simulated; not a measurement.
{"formula": "Ba3Bi2", "space_group": "I-42d", "property": "band gap", "method": {"name": "HSE06, without phonons or spin–orbit coupling", "program": "dft", "known_error": "In our tests on 27 semiconductors to which it gave under 1 eV, HSE06 missed the measured gap by 0.2 eV on average."}, "notes": ["Whether the gap is direct is left open, since the calculated cell is nearly 3 copies of a smaller one, whose bands it folds together.", "Spin–orbit coupling, which is left out, may narrow or close this gap.", "In our tests on 266 insulators with bismuth, it took 0.45 eV off the gap in the median, and up to 1.7.", "The remaining notes are on the crystal's structure and ground state.", "The ground state's band edges weren't searched for again with spin–orbit coupling, so its gap with that may be too wide. The ground state's two gaps alone don't show whether spin–orbit coupling has inverted the bands."], "structure": {"cell": {"a": 10.65, "c": 31.948}, "sites": [["Ba", "16e", 0.0685, 0.1814, 0.0663], ["Ba", "16e", 0.0727, 0.1868, 0.3921], ["Ba", "16e", 0.0833, 0.1592, 0.7326], ["Bi", "8c", 0, 0, 0.1654], ["Bi", "8d", 0.3795, 0.25, 0.125], ["Bi", "16e", 0.1405, 0.243, 0.2885]], "relaxed_in": "r²SCAN+rVV10", "starting_structure": "a guess, made by putting other elements into another crystal's structure, and relaxing or resizing it with learned potentials"}, "values": {"band_gap_eV": 0.33, "gap_type": null, "least_direct_gap_eV": null, "band_gap_with_spin_orbit_eV": null}, "ground_state": {"method": "r²SCAN+rVV10", "program": "dft", "energy_above_hull_meV_per_atom": 0, "band_gap_eV": 0.13, "band_gap_with_spin_orbit_eV": 0.08, "magnetic_order": "none"}, "notes_on_the_results": {"notes": ["HSE06 with spin–orbit coupling gave no result. By the plan of the DFT code, the quick way to the hybrid's levels with spin–orbit coupling needs more memory than this cell's run had here, and no run with more gave a result. Another build or program may need far less."]}, "run_times": {"this_property": ["HSE06 single point (40 atoms, 9 k-points): 2.8 min on 32 vCPUs (Intel Xeon).", "HSE06 single point with band energies, 2 runs (40 atoms, 9 k-points, bands at 4 k-points): 3.5 to 5.9 min each on 32 vCPUs (Intel Xeon).", "HSE06+SOC single point (40 atoms, 9 k-points): 14 min on 32 vCPUs (Intel Xeon).", "The DFT code, check of an input that wasn't run, unfinished: 76 s on 32 vCPUs (Intel Xeon).", "r²SCAN single point (40 atoms, 9 k-points): 68 s on 4 vCPUs (Intel Xeon).", "r²SCAN single point (40 atoms, 32 k-points): 46 s on 16 vCPUs (Intel Xeon).", "r²SCAN single point with band energies, 2 runs (40 atoms, 16 k-points): 29 s (bands at 3 k-points) and 2.3 min (bands at 31 k-points) on 16 vCPUs (Intel Xeon).", "r²SCAN+SOC single point with band energies (40 atoms, 9 k-points, with a search for the band edges over many further k-points): 16 min on 16 vCPUs (Intel Xeon).", "Together these used 20 vCPU-hours.", "Of these, the runs added for a study of the band edges with spin–orbit coupling (methods run: r²SCAN, r²SCAN+SOC) used 5.2 vCPU-hours.", "A calculation may also rest on runs that weren't added for it."]}}